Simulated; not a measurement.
{"material": "ZrO2 with Ge on 37.5% of the cation sites, stress-free", "wanted": "its permittivity, stiffness and piezoelectric constants", "series": ["ZrO2 with n Ge on cation sites, in a cell of 32 formula units, stress-free: the number n changes", "Fluorite oxides with 12 Ge on cation sites, in a cell of 32 formula units, stress-free: the host changes", "ZrO2 with 12 X on cation sites, in a cell of 32 formula units, stress-free: the element X changes"], "method": "Plane-wave PAW DFT, at 0 K, in a neutral periodic cell of 32 formula units, Zr20Ge12O64, with a smooth cutoff centred at 570 eV. Structures were searched with the learned potential PET-MAD, and relaxed on the forces of r²SCAN+rVV10. The cations are in one fixed quasi-random arrangement. The search for the tetragonal phase leans against forms in which Hf and Zr lose their eighth bond, so such a form can lie lower. The cell's edges are relaxed and its angles held, but for the monoclinic one.", "phases": {"polar orthorhombic (Pca2₁)": {"not_found": "It relaxed to a structure nearer to the Pbcn phase. It ended 0.31 Å rms from the pure Pbcn phase, with 1 atom over 0.7 Å from its sites, and 40% of the way to the polar phase."}, "tetragonal (P4₂/nmc)": {"not_found": "It relaxed to a structure nearer to the Pbcn phase. It ended 0.39 Å rms from the pure Pbcn phase, with 7 atoms over 0.7 Å from its sites, and 49% of the way to the tetragonal phase."}, "monoclinic (P2₁/c)": {"not_found": "It relaxed to a structure nearer to the Pbcn phase. It ended 0.36 Å rms from the pure Pbcn phase, with 2 atoms over 0.7 Å from its sites, and 30% of the way to the polar phase."}}, "run_times": ["one phase's search with PET-MAD, and its r²SCAN+rVV10 relaxations, 3 runs (96 atoms): 364 to 544 s each on 4 vCPUs (AMD EPYC).", "one phase's search with PET-MAD, and its r²SCAN+rVV10 relaxations, 3 runs (96 atoms): 242 to 439 s each on 8 vCPUs (AMD EPYC)."]}